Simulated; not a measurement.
{"formula": "MgIr4Zn8", "space_group": "I4/mmm", "property": "plasma frequency and Fermi velocity", "method": {"name": "r²SCAN", "program": "The DFT code and BoltzTraP2 26.3.1", "known_error": "In our tests on 28 metals, its plasma frequencies missed the measured ones by 13% in the median and were mostly too high, most of all in the magnets Fe and FeSn, at 1.7 and 2.6 times the measured."}, "notes": ["BoltzTraP2 interpolated the bands from 1765 irreducible k-points. The sums over the Fermi surface are at 300 K, without spin–orbit coupling. The plasma frequency is Drude's, unscreened. All electrons are taken to have one mean free path λ, which isn't calculated. Correlations that make electrons heavier are left out."], "values": {"plasma_frequency_eV": 6.42, "rms_fermi_velocity_1e5_m_per_s": 9.22, "resistivity_times_mean_free_path_1e-16_ohm_m2": 11.3, "lowest_plasma_frequency_eV": 5.09, "highest_plasma_frequency_eV": 6.99, "resistivity_times_mean_free_path_along_best_axis_1e-16_ohm_m2": 9.79, "resistivity_times_mean_free_path_along_worst_axis_1e-16_ohm_m2": 16.4}, "structure": {"cell": {"a": 8.466, "c": 5.605}, "sites": [["Mg", "2a", 0, 0, 0], ["Ir", "8f", 0.25, 0.25, 0.25], ["Zn", "8i", 0.3126, 0, 0], ["Zn", "8j", 0.2653, 0.5, 0]], "relaxed_in": "r²SCAN", "starting_structure": "a guess, made by putting other elements into a known structure and scaling its cell"}, "ground_state": {"method": "r²SCAN", "program": "dft", "energy_above_hull_meV_per_atom": 50, "magnetic_order": "none"}, "notes_on_the_results": {"notes": ["The plasma frequency is 6.99 eV in the ab plane and 5.09 along c, with a root mean square of 6.42. On their own k-mesh, these sums have 0.29 states per eV and atom at the Fermi level.", "The resistivity times λ is 9.79 × 10⁻¹⁶ Ω m² in the ab plane and 16.4 along c, with a harmonic mean of 11.3."]}, "run_times": {"this_property": ["r²SCAN single point with band energies (13 atoms, 256 k-points, bands at 46 k-points): 17 s on 4 vCPUs (AMD EPYC).", "r²SCAN single point with band energies, 9 runs (13 atoms, 256 k-points): from 14 s (bands at 120 k-points) to 36 s (bands at 883 k-points) on 16 vCPUs (AMD EPYC), summing to 3.6 min.", "BoltzTraP2, band interpolation and Boltzmann transport, 5 runs (13 atoms, 6 bands): from 7 s (46 irreducible k-points) to 28 s (1,765 irreducible k-points) on 4 vCPUs (AMD EPYC), summing to 63 s.", "Together these used 63 vCPU-minutes."]}}